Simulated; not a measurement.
{"property": "nucleation of a metal on a surface: a small cluster, flat against heaped", "metal": "Sb", "atoms": 3, "substrate": "bare rutile TiO₂(110)", "series": ["Sb clusters on bare rutile TiO₂(110), by the number of atoms", "Clusters of 3 atoms on bare rutile TiO₂(110), by the metal", "Clusters of 3 Sb atoms, by the substrate"], "slab": "The slab was cut from the bulk crystal, with 3 trilayers, of which the lowest is held. Its back has split water, which stands in for the crystal below. Its cell has 126 atoms. Binding on this face swings with the number of layers. The slab's highest filled level lies in its lower half, about 0.3 eV inside the upper half's gap.", "method": "Plane-wave PAW DFT, with a dipole correction, a 2×2 k-mesh and 0.03 eV of Gaussian smearing, from which the energies are extrapolated to none. r²SCAN+rVV10 (cutoff 570 eV) chose the structures. PBEsol (510 eV) and rev-vdW-DF2 (510 eV) relaxed those again wherever they give a value, with no wider search. All are on r²SCAN+rVV10's lattice. In the DFT code each final energy had a search for lower electronic states with collinear spins, which doesn't try every magnetic order. There is no spin–orbit, zero-point or thermal term, and no vibrations were calculated. The free atom is in each method's lowest state, which needn't be the real atom's.", "search": "The learned potentials PET-MAD-S v1.6.0 and PET-OMat-S v1.0.0 (with D3) and a third one relaxed 370 random, grown and altered starts, and any that split or came within 4.3 Å of its periodic image was dropped. r²SCAN+rVV10 at 450 eV on a 1×1 k-mesh shifted off Γ began to relax 16 of their low structures, and went on with 5, of which 2 had the full settings. A potential also chose some of the relaxations' steps, but every structure here ends on DFT's own forces (at most 0.06 eV/Å, or 0.08 in the other relaxed methods).", "definitions": "A cluster is heaped if an atom sits on top of others, or stands over 1.2 Å above one and clearly further from the slab, so an upright one counts. Any other is called flat, and can be tilted, puckered or even three-dimensional. Either may be a saddle. One under which a bond of the slab has parted counts apart, as reacted. Reactions, alloying and defects weren't searched for. But for their difference, the energies are of the lower of flat and heaped, and a positive binding is a gain.", "known_errors": "This method missed our own marks against measurements. In r²SCAN+rVV10, dimers' binding on metals had a median error of 47% (0.09 eV; always guessing the measured median gives 34%), too strong in 6 of 14, with the right sign in 10 of 11 changes over 0.1 eV. Lone atoms' binding, nearly all on metals, had a median error of 26% (0.53 eV; always guessing the measured median gives 15%), too strong in 21 of 26, with the right sign in 48 of 62 changes over 0.1 eV. Whether the flat cluster of six is the lower gave the observed wetting in 50 of 59 pairs, and wrongly said 'wets' in 9 and 'does not wet' in 0, while guessing that metals alone are wetted gets 50. No nitride, silica or passivated face was among these. A search of twice the effort from another seed, on 25 random pairs of this sort, ended over 0.1 eV lower for 8 of 129 structures and as much higher for 1 (by at most 1.2 eV, or 11% of that one's binding against free atoms). It found 6 forms that the first hadn't, and missed 3. With a denser mesh (and a metal one layer thicker) or a wider sheet, the binding per atom of 12 clusters of four against free atoms moved by at most 0.09 eV (2%). Heaped less flat moved by at most 0.11 eV (10% of its mean size), but for one case whose new search missed the lowest heap, by 2.0 eV.", "doubts": ["Some of these results are doubtful; see the notes after them."], "energies_eV": {"heaped less flat, for the whole cluster (positive if flat is lower)": {"r²SCAN+rVV10": 1.12, "PBEsol": 1.03, "rev-vdW-DF2": 1.0}, "binding per atom, against lone adatoms": {"r²SCAN+rVV10": 1.09, "PBEsol": 1.02, "rev-vdW-DF2": 0.96}, "binding of the last atom, against a lone adatom": {"r²SCAN+rVV10": 1.93, "PBEsol": 1.96, "rev-vdW-DF2": 1.77}, "binding per atom, against free atoms": {"r²SCAN+rVV10": 2.39, "PBEsol": 2.62, "rev-vdW-DF2": 2.53}}, "agreement_on_the_sign": {"heaped less flat, for the whole cluster (positive if flat is lower)": "all 3 methods agree", "binding per atom, against lone adatoms": "all 3 methods agree"}, "structures_in_r²SCAN+rVV10": {"surface_cell_ang": [[10.97, 0.0], [3.31, 10.46]], "flat": {"shape": "planar", "raised_atoms": 0, "distances_between_neighbours_ang": [2.77, 2.85, 2.85], "each_atom's_nearest_in_the_slab_ang": ["Ti 3.04, O 3.25, O 3.29", "O 2.07", "O 2.06"], "heights_over_the_clean_slab's_highest_atom_but_H_ang": [1.67, 1.83, 1.99], "largest_move_of_a_slab_atom_but_H_ang": 0.3, "bader_charge_e": 0.91, "atoms'_Hirshfeld_moments_muB": [0.0, 0.0, 0.0], "moment_of_the_cell_muB": -0.4, "work_function_eV": 4.53, "binding_within_the_cluster_lifted_off_and_frozen_eV": 5.08, "binding_of_that_frozen_cluster_to_the_slab_eV": 2.1, "distance_to_its_periodic_image_ang": 8.2, "atoms_from_its_middle_ang": ["Sb -0.57 1.50 -0.16", "Sb -1.03 -1.31 0.00", "Sb 1.60 -0.20 0.16"], "nearest_slab_atoms_ang": ["O 1.83 -0.57 -1.85", "O -0.55 -2.19 -1.81", "Ti -0.05 2.05 -3.10", "O -2.01 2.15 -3.01", "O -0.52 0.13 -3.15"]}, "heaped": {"shape": "planar", "raised_atoms": 1, "distances_between_neighbours_ang": [2.64, 2.74], "each_atom's_nearest_in_the_slab_ang": ["O 3.72", "O 2.03", "O 2.07"], "heights_over_the_clean_slab's_highest_atom_but_H_ang": [3.01, 1.98, 1.29], "largest_move_of_a_slab_atom_but_H_ang": 0.25, "bader_charge_e": 1.0, "atoms'_Hirshfeld_moments_muB": [0.0, 0.0, 0.0], "moment_of_the_cell_muB": 0.4, "work_function_eV": 4.62, "binding_within_the_cluster_lifted_off_and_frozen_eV": 4.05, "binding_of_that_frozen_cluster_to_the_slab_eV": 2.01, "distance_to_its_periodic_image_ang": 7.0, "atoms_from_its_middle_ang": ["Sb -0.23 0.57 0.92", "Sb 2.17 0.17 -0.11", "Sb -1.93 -0.73 -0.80"], "nearest_slab_atoms_ang": ["O 1.82 -0.29 -2.06", "O -0.71 -1.83 -2.06", "O -2.98 -1.36 -3.40", "Ti -2.52 0.64 -3.38", "O 4.17 1.43 -2.12", "O -0.49 0.48 -3.33", "Ti -1.84 -2.98 -3.31", "Ti 3.10 0.61 -3.34"]}}, "lone_adatom": {"binding_against_the_free_atom_eV": {"r²SCAN+rVV10": 1.3, "PBEsol": 1.61, "rev-vdW-DF2": 1.58}, "in_r²SCAN+rVV10": {"each_atom's_nearest_in_the_slab_ang": ["O 1.97, O 1.97"], "heights_over_the_clean_slab's_highest_atom_but_H_ang": [1.48], "largest_move_of_a_slab_atom_but_H_ang": 0.47, "bader_charge_e": 1.31, "atoms'_Hirshfeld_moments_muB": [0.8], "moment_of_the_cell_muB": 1.5, "work_function_eV": 4.06}}, "free_atom's_unpaired_electrons": {"r²SCAN+rVV10": 3.0, "PBEsol": 3.0, "rev-vdW-DF2": 3.0, "HSE06+D3(BJ)": 3.0}, "clean_slab_in_r²SCAN+rVV10": {"band_edges_from_the_vacuum_on_a_2x2_mesh_through_Gamma_eV": [-7.53, -5.3]}, "other_runs": "Those of the lone adatom, the clean slab and the other references are in this pair's record of two atoms, and each smaller cluster's in its own.", "notes_on_the_results": {"doubts": ["The program questioned the state or energy of the lone adatom in HSE06+D3(BJ) (gap_may_close, unconfirmed_state)."]}, "run_times": ["relaxations with a learned potential, and not DFT, 4 runs (129 atoms): 1 to 26 s each on one shared H100.", "search for a cluster's structures on the learned potential PET-MAD-S v1.6.0 (129 atoms): 572 s on 8 vCPUs (Intel Xeon).", "search for a cluster's structures on the learned potential PET-OMat-S v1.0.0 (129 atoms): 465 s on 8 vCPUs (Intel Xeon).", "r²SCAN+rVV10 points of a first look at a cluster, in the DFT code, 9 runs (129 atoms): 12 to 19 s each on one H100.", "r²SCAN+rVV10 points of a first look at a cluster (first steps chosen on PET-MAD-S v1.6.0, corrected to them), in the DFT code, 3 runs (129 atoms): 25 to 28 s each on one H100.", "r²SCAN+rVV10 points of a first look at a cluster (first steps chosen on PET-OMat-S v1.0.0, corrected to them), in the DFT code, 4 runs (129 atoms): 20 to 27 s each on one H100.", "r²SCAN+rVV10 points that relax a cluster (first steps chosen on PET-OMat-S v1.0.0, corrected to them), in the DFT code, 2 runs (129 atoms): 40 to 47 s each on one H100.", "r²SCAN+rVV10 points that relax a cluster, in the DFT code, 3 runs (129 atoms): 31 to 63 s each on one H100.", "r²SCAN+rVV10 points that relax a cluster, with the search for lower states (first steps chosen on PET-OMat-S v1.0.0, corrected to them), in the DFT code (129 atoms): 52 s on one H100.", "r²SCAN+rVV10 points that relax a cluster, with the search for lower states, in the DFT code (129 atoms): 46 s on one H100.", "PBEsol points that relax a cluster, with the search for lower states (first steps chosen on PET-OMat-S v1.0.0, corrected to them), in the DFT code (129 atoms): 41 s on one H100.", "rev-vdW-DF2 points that relax a cluster, with the search for lower states (first steps chosen on PET-OMat-S v1.0.0, corrected to them), in the DFT code (129 atoms): 35 s on one H100.", "r²SCAN+rVV10 single points of a cluster lifted off its slab, with the search for lower states, in the DFT code, 2 runs (3 atoms): 11 s each on one H100.", "PBEsol points that relax a cluster, with the search for lower states, in the DFT code (129 atoms): 33 s on one H100.", "rev-vdW-DF2 points that relax a cluster, with the search for lower states, in the DFT code (129 atoms): 37 s on one H100."]}